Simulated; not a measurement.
{"material": "P-3m1 Co₂AlSi₂(0001) on R-3m KBiS₂(11-20)", "family": "metals on semiconductors and insulators", "design": {"substrate": "KBiS2", "film": "Co2AlSi2", "fit": 1}, "method": "One abrupt interface between two stoichiometric slabs in vacuum, at 0 K, with the film strained to the substrate. Indices are on the axes of each space group's standard setting. Each crystal was relaxed beforehand in r²SCAN+rVV10 in VASP. The learned potential PET-MAD ranked its faces and endings, and with D3 chose the arrangement, and but for magnetic metals and some other magnets set the film's thinning and inner displacements and each slab's far face, which DFT holds as they are. r²SCAN+rVV10 in our DFT code (PAW, 480 eV, dipole correction) relaxed up to 6 Å on each side of the interface, and the same atoms of each slab alone, for up to three pairs of endings. The values are those of the pair with the highest work of separation less the cost of its two cuts, which is the potential's less what the bare slabs gain in DFT. Band edges are those of the unstrained bulk crystals in HSE06, plus any spin–orbit shift, lined up by the atoms' potentials in each slab's middle, and followed to the interface along any field there. The spin–orbit shifts of KBiS₂ are HSE06's own, on that build. They're how far the whole zone's edges move, against the mean potential, when the coupling is turned on.", "check_against_measurements": {"summary": "The barriers were compared with published measurements on 249 pairs, whatever face was measured and with a pair's two barriers related by its measured gap, and were 0.45 eV off for electrons and 0.53 for holes (root mean square), with the largest misses on wide gaps. Their differences between two substrates under one metal beat predicting none, though for electrons only narrowly without the gaps of over 5 eV, but those between two metals on one substrate didn't: they were 0.44 eV off against 0.38, though 70% of those measured at 0.2 eV or more had the right sign. The works were compared with those of 62 pairs, mostly from liquid drops on ceramics or glass and then raised by 28% (the median by which the solid metals' calculated surface energies exceed their liquids' measured surface tensions), and were 0.76 J/m² too high on average, most of all on nitrides, SiC and diamond, and their differences were worse than predicting none (1.04 against 0.54 J/m²). The dipole is unchecked. Where two metals' barriers were calculated to differ by 0.65 eV or more, the measured difference was typically a third of that, so a ranking of metals is the calculation's, and may not hold in real contacts. The 25 electron barriers that were calculated at 0.6 eV or less, with 1.5 eV or more for holes, were 0.5 eV too low on average. About a fifth of the library was added after this comparison: most of its magnets, ordered alloys and semimetals, every crystal of over 24 atoms, and those with Pr, Nd or a noble gas. Eleven electron barriers with those metals, seven of them Cr's, were then 0.77 eV off, or 0.43 without Cr on BN, which was 2.2 eV too low. Three more were stopped unfinished.", "properties": {"electron barrier": {"bar": "missed, with an error in a change of substrate of 0.63 eV, against a bar of 0.40 and 1.31 for predicting no change", "least_change_taken_as_resolved": "0.65 eV"}, "hole barrier": {"bar": "missed, with an error in a change of substrate of 0.80 eV, against a bar of 0.40 and 1.71 for predicting no change", "least_change_taken_as_resolved": "0.8 eV"}}, "failed": {"a barrier's change between two metals on one substrate": "an error of 0.44 eV, against a bar of 0.40 and 0.38 for predicting no change", "work of separation": "an error in a change of 1.04 J/m², against a bar of 0.45 and 0.54 for predicting no change"}}, "known_limit": "Against measurements of liquid metals on crystals with a gap, this method's works of separation did worse than predicting no change. They are those of ideal, clean faces, and can be many times the measured ones, above all on diamond, SiC and nitrides. Our DFT code often warns that a k-mesh, which is shifted off Γ, lacks the crystal's symmetry. For 107 bulk crystals with that warning, the HSE06 gaps were within 0.1 eV of VASP's. Its effect on the slabs is untested.", "warnings": ["Nothing tests how far the two crystals would react in time, or whether this interface could be grown. Other faces, endings or oxygen contents can give very different values."], "caution": "Some of these results are doubtful; see the notes after them.", "substrate": {"formula": "KBiS2", "space_group": "R-3m", "lattice_lengths_A": [4.108, 4.108, 22.064], "face": "(11-20)", "cells_in_the_ending": 1, "outer_planes_before_relaxing": "KBiS₂, KBiS₂ at 2.1 Å", "on_the_relaxed_bare_face": "each element's outermost atom lies at a depth of 0.0 Å for K, 0.3 Å for S and 0.5 Å for Bi", "hse06_gap_eV": 1.55, "r2scan_rvv10_gap_without_spin_orbit_coupling_eV": 1.78, "spin_orbit_coupling_included": true, "bare_ionisation_energy_eV": 5.16, "bare_electron_affinity_eV": 3.62}, "film": {"formula": "Co2AlSi2", "space_group": "P-3m1", "lattice_lengths_A": [3.884, 3.884, 4.58], "face": "(0001)", "cells_in_the_ending": 1, "outer_planes_before_relaxing": "Si, Co at 0.9 Å, Al at 1.6 Å, Co at 2.3 Å", "on_the_relaxed_bare_face": "each element's outermost atom lies at a depth of 0.0 Å for Si, 0.7 Å for Co and 1.4 Å for Al", "note": "The lattice lengths are the unstrained crystal's, and the bare levels the strained film's.", "bare_work_function_eV": 5.1}, "fit": "8 cells of Co₂AlSi₂(0001) on 2 of KBiS₂(11-20), with [11-20] along [1-10-1], in 104.7 Å² and 192 atoms; the film is strained by +2.1% and −1.9% in the plane and +0.2% along its normal", "values": {"electron_barrier_eV": 0.18, "hole_barrier_eV": 1.37, "work_of_separation_J_per_m2": 0.95, "shortest_distance_across_A": 2.18, "interface_dipole_eV": 1.31}, "standard_errors": {}, "definitions": {"electron_barrier_eV": "The substrate's conduction edge less the Fermi level.", "hole_barrier_eV": "The Fermi level less the substrate's valence edge.", "work_of_separation_J_per_m2": "The energy to part the interface into two relaxed slabs, with the film still strained.", "shortest_distance_across_A": "The shortest distance between an atom of the substrate and one of the film.", "interface_dipole_eV": "How far joining raises the film's levels against the substrate's, from where a common vacuum level puts them."}, "search": ["the learned potential PET-MAD, with D3's dispersion, relaxed 32 placings, and has a work of separation of 1.17 J/m² for this one", "KBiS₂ ends, before relaxing and in one cell of its face, in KBiS₂, KBiS₂ at 2.1 Å", "Co₂AlSi₂ ends, before relaxing and in one cell of its face, in Si, Co at 0.9 Å, Al at 1.6 Å, Co at 2.3 Å"], "other_endings": [], "bonding": "shortest distance across 2.18 Å (Si–S, the film's atom first); contacts within 1.17 times their covalent radii and 0.7 Å of both atoms' shortest: Si–S 3.8 per nm² at 2.18–2.21 Å, Co–S 1.0 per nm² at 2.30 Å, Co–Bi 1.9 per nm² at 2.69–3.06 Å, Si–Bi 3.8 per nm² at 2.78–2.89 Å, Si–K 2.9 per nm² at 3.17–3.33 Å, Co–K 1.9 per nm² at 3.40–3.75 Å", "structure": {"cell_A": [[2.372, 7.355, 0.0], [-11.858, 7.355, 0.0], [0.0, 0.0, 44.8]], "symbols": "K Bi S S K Bi S S K Bi S S K Bi S S K Bi S S K Bi S S K Bi S S K Bi S S K Bi S S K Bi S S K Bi S S K Bi S S K Bi S S K Bi S S K Bi S S K Bi S S K Bi S S K Bi S S Si Co Al Co Si Si Co Al Co Si Si Co Al Co Si Si Co Al Co Si Si Co Al Co Si Si Co Al Co Si Si Co Al Co Si Si Co Al Co Si Si Co Al Co Si Si Co Al Co Si Si Co Al Co Si Si Co Al Co Si Si Co Al Co Si Si Co Al Co Si Si Co Al Co Si Si Co Al Co Si Si Co Al Co Si Si Co Al Co Si Si Co Al Co Si Si Co Al Co Si Si Co Al Co Si Si Co Al Co Si Si Co Al Co Si Si Co Al Co Si", "substrate_atoms": 72, "positions_from_the_learned_potential_A": [[-4.74, 7.35, 6.81], [-2.38, 3.68, 7.29], [-2.34, 9.48, 7.11], [-0.03, 5.24, 7.11], [-1.19, 7.36, 9.1], [-5.94, 3.68, 8.86], [-1.22, 2.1, 8.98], [-3.52, 5.26, 8.98], [-4.74, 7.35, 11.1], [-2.37, 3.68, 11.29], [-2.34, 9.45, 11.25], [-0.03, 5.26, 11.24], [-1.19, 7.35, 13.21], [-3.56, 11.03, 13.21], [-1.19, 2.1, 13.21], [-3.56, 5.25, 13.21], [-4.74, 7.35, 15.27], [-2.37, 3.68, 15.27], [-2.37, 9.46, 15.27], [0.0, 5.25, 15.27], [-1.19, 7.35, 17.32], [-3.56, 11.03, 17.32], [-1.19, 2.1, 17.32], [-3.56, 5.25, 17.32], [-4.76, 7.29, 19.25], [-2.41, 3.65, 19.49], [-2.38, 9.45, 19.39], [0.06, 5.26, 19.46], [-1.21, 7.42, 21.39], [-3.57, 10.9, 21.45], [-1.19, 2.18, 21.37], [-3.64, 5.24, 21.31], [-4.62, 7.29, 23.25], [-2.3, 4.06, 23.82], [-2.22, 9.34, 23.6], [-0.16, 5.69, 23.62], [-11.85, 7.35, 6.81], [-7.12, 11.03, 7.29], [-9.46, 9.48, 7.11], [-7.15, 5.24, 7.11], [-8.3, 7.36, 9.1], [1.18, 3.68, 8.86], [-5.96, 9.46, 8.98], [-8.27, 12.61, 8.98], [-11.85, 7.35, 11.1], [-7.12, 11.03, 11.29], [-9.46, 9.45, 11.25], [-7.14, 5.26, 11.24], [-8.3, 7.35, 13.21], [-10.67, 11.03, 13.21], [-5.93, 9.46, 13.21], [-8.3, 12.61, 13.21], [-9.49, 14.71, 15.27], [-7.12, 11.03, 15.27], [-9.49, 9.46, 15.27], [-7.12, 5.25, 15.27], [-8.3, 7.35, 17.32], [-10.67, 11.03, 17.32], [-5.93, 9.46, 17.32], [-8.3, 12.61, 17.32], [-11.83, 7.37, 19.37], [-7.1, 11.06, 19.54], [-9.54, 9.49, 19.57], [-7.13, 5.22, 19.55], [-8.37, 7.3, 21.86], [1.19, 3.79, 21.35], [-5.84, 9.29, 21.25], [-8.34, 12.6, 21.44], [-0.18, 0.15, 23.34], [-7.08, 10.3, 23.88], [-10.05, 9.76, 24.37], [-7.45, 4.8, 23.6], [-5.43, 3.9, 37.99], [-2.56, 9.11, 37.24], [-3.26, 3.28, 36.57], [-5.43, 3.89, 35.7], [-2.57, 9.09, 34.91], [-5.43, 3.9, 33.47], [-2.57, 9.1, 32.64], [-3.26, 3.27, 31.89], [-5.43, 3.88, 31.15], [-2.57, 9.07, 30.31], [-5.43, 3.88, 28.92], [-2.56, 9.06, 28.08], [-3.28, 3.23, 27.3], [-5.44, 3.89, 26.68], [-2.64, 9.13, 25.7], [-8.1, 6.66, 37.99], [-5.23, 11.87, 37.24], [-5.92, 6.04, 36.57], [-8.1, 6.65, 35.7], [-5.23, 11.84, 34.91], [-8.1, 6.66, 33.47], [-5.23, 11.86, 32.64], [-5.93, 6.03, 31.89], [-8.1, 6.63, 31.15], [-5.23, 11.84, 30.32], [-8.09, 6.69, 28.91], [-5.24, 11.86, 28.11], [-5.92, 6.05, 27.3], [-8.11, 6.67, 26.64], [-5.11, 11.93, 25.76], [-10.77, 9.42, 37.99], [-10.27, 7.27, 37.24], [-8.59, 8.8, 36.57], [-10.77, 9.41, 35.7], [-10.27, 7.25, 34.91], [-10.77, 9.42, 33.47], [-10.27, 7.26, 32.64], [-8.59, 8.78, 31.89], [-10.77, 9.39, 31.15], [-10.28, 7.25, 30.33], [-10.77, 9.42, 28.89], [-10.29, 7.3, 28.11], [-8.58, 8.82, 27.3], [-10.8, 9.33, 26.47], [-10.21, 7.12, 25.87], [-1.58, 4.82, 37.99], [-1.08, 2.68, 37.24], [0.6, 4.2, 36.57], [-1.58, 4.81, 35.7], [-1.08, 2.65, 34.91], [-1.58, 4.82, 33.47], [-1.08, 2.66, 32.64], [0.6, 4.19, 31.89], [-1.58, 4.8, 31.15], [-1.08, 2.64, 30.32], [-1.59, 4.81, 28.9], [-1.06, 2.63, 28.09], [0.59, 4.16, 27.25], [-1.6, 4.74, 26.64], [-1.15, 2.56, 25.83], [-4.25, 7.58, 37.99], [-3.75, 5.43, 37.24], [-2.07, 6.96, 36.57], [-4.24, 7.57, 35.7], [-3.75, 5.41, 34.91], [-4.25, 7.58, 33.47], [-3.75, 5.42, 32.64], [-2.07, 6.95, 31.89], [-4.25, 7.55, 31.15], [-3.75, 5.41, 30.32], [-4.23, 7.58, 28.88], [-3.74, 5.41, 28.11], [-2.09, 6.93, 27.11], [-4.26, 7.56, 26.58], [-3.82, 5.39, 25.82], [-6.91, 10.34, 37.99], [-6.42, 8.19, 37.24], [-4.74, 9.72, 36.57], [-6.91, 10.33, 35.7], [-6.42, 8.17, 34.91], [-6.91, 10.33, 33.47], [-6.42, 8.18, 32.64], [-4.74, 9.7, 31.89], [-6.91, 10.31, 31.15], [-6.41, 8.16, 30.31], [-6.9, 10.34, 28.9], [-6.41, 8.22, 28.08], [-4.75, 9.72, 27.18], [-6.92, 10.39, 26.56], [-6.45, 8.15, 25.78], [-9.58, 13.09, 37.99], [-9.09, 10.95, 37.24], [-7.41, 12.48, 36.57], [-9.58, 13.09, 35.7], [-9.09, 10.92, 34.91], [-9.58, 13.09, 33.47], [-9.09, 10.94, 32.64], [-7.41, 12.46, 31.89], [-9.58, 13.07, 31.15], [-9.09, 10.92, 30.31], [-9.61, 13.1, 28.91], [-9.09, 10.93, 28.06], [-7.39, 12.48, 27.38], [-9.56, 13.08, 26.61], [-9.04, 11.09, 25.78], [-0.39, 8.5, 37.99], [0.1, 6.35, 37.24], [-0.59, 0.52, 36.57], [-0.39, 8.49, 35.7], [0.1, 6.33, 34.91], [-0.39, 8.5, 33.47], [0.1, 6.34, 32.64], [-0.59, 0.51, 31.89], [-0.39, 8.47, 31.15], [0.09, 6.32, 30.31], [-0.4, 8.45, 28.89], [0.09, 6.29, 28.08], [-0.6, 0.49, 27.27], [-0.38, 8.42, 26.61], [0.12, 6.28, 25.73]], "relaxed_positions_A": [[-4.74, 7.35, 6.81], [-2.38, 3.68, 7.29], [-2.34, 9.48, 7.11], [-0.03, 5.24, 7.11], [-1.19, 7.36, 9.1], [-5.94, 3.68, 8.86], [-1.22, 2.1, 8.98], [-3.52, 5.26, 8.98], [-4.74, 7.35, 11.1], [-2.37, 3.68, 11.29], [-2.34, 9.45, 11.25], [-0.03, 5.26, 11.24], [-1.19, 7.35, 13.21], [-3.56, 11.03, 13.21], [-1.19, 2.1, 13.21], [-3.56, 5.25, 13.21], [-4.74, 7.35, 15.27], [-2.37, 3.68, 15.27], [-2.37, 9.46, 15.27], [0.0, 5.25, 15.27], [-1.19, 7.35, 17.32], [-3.56, 11.03, 17.32], [-1.19, 2.1, 17.32], [-3.56, 5.25, 17.32], [-4.76, 7.29, 19.24], [-2.4, 3.64, 19.47], [-2.38, 9.45, 19.38], [0.05, 5.27, 19.45], [-1.23, 7.43, 21.37], [-3.59, 10.89, 21.43], [-1.19, 2.19, 21.37], [-3.62, 5.23, 21.3], [-4.62, 7.27, 23.23], [-2.33, 4.03, 23.78], [-2.26, 9.32, 23.57], [-0.2, 5.72, 23.62], [-11.85, 7.35, 6.81], [-7.12, 11.03, 7.29], [-9.46, 9.48, 7.11], [-7.15, 5.24, 7.11], [-8.3, 7.36, 9.1], [1.18, 3.68, 8.86], [-5.96, 9.46, 8.98], [-8.27, 12.61, 8.98], [-11.85, 7.35, 11.1], [-7.12, 11.03, 11.29], [-9.46, 9.45, 11.25], [-7.14, 5.26, 11.24], [-8.3, 7.35, 13.21], [-10.67, 11.03, 13.21], [-5.93, 9.46, 13.21], [-8.3, 12.61, 13.21], [-9.49, 14.71, 15.27], [-7.12, 11.03, 15.27], [-9.49, 9.46, 15.27], [-7.12, 5.25, 15.27], [-8.3, 7.35, 17.32], [-10.67, 11.03, 17.32], [-5.93, 9.46, 17.32], [-8.3, 12.61, 17.32], [-11.84, 7.38, 19.36], [-7.1, 11.07, 19.5], [-9.53, 9.49, 19.57], [-7.13, 5.23, 19.53], [-8.34, 7.28, 21.77], [1.19, 3.81, 21.33], [-5.83, 9.3, 21.21], [-8.35, 12.61, 21.41], [-0.18, 0.14, 23.33], [-7.08, 10.22, 23.89], [-10.07, 9.83, 24.36], [-7.51, 4.77, 23.59], [-5.43, 3.91, 38.03], [-2.56, 9.12, 37.29], [-3.25, 3.29, 36.62], [-5.42, 3.9, 35.75], [-2.56, 9.1, 34.96], [-5.43, 3.91, 33.52], [-2.56, 9.11, 32.69], [-3.25, 3.28, 31.94], [-5.43, 3.89, 31.2], [-2.56, 9.08, 30.34], [-5.43, 3.88, 28.95], [-2.56, 9.07, 28.1], [-3.27, 3.24, 27.34], [-5.43, 3.89, 26.69], [-2.62, 9.15, 25.71], [-8.09, 6.67, 38.03], [-5.23, 11.88, 37.29], [-5.92, 6.05, 36.62], [-8.09, 6.66, 35.75], [-5.23, 11.85, 34.96], [-8.09, 6.67, 33.52], [-5.23, 11.87, 32.69], [-5.92, 6.04, 31.94], [-8.09, 6.64, 31.2], [-5.22, 11.85, 30.35], [-8.09, 6.69, 28.95], [-5.24, 11.87, 28.13], [-5.91, 6.05, 27.35], [-8.1, 6.66, 26.64], [-5.09, 11.93, 25.78], [-10.76, 9.43, 38.03], [-10.27, 7.28, 37.29], [-8.59, 8.81, 36.62], [-10.76, 9.42, 35.75], [-10.27, 7.26, 34.96], [-10.76, 9.43, 33.52], [-10.27, 7.27, 32.69], [-8.59, 8.8, 31.94], [-10.76, 9.4, 31.2], [-10.27, 7.25, 30.36], [-10.77, 9.43, 28.93], [-10.28, 7.3, 28.14], [-8.58, 8.82, 27.31], [-10.82, 9.33, 26.48], [-10.22, 7.12, 25.89], [-1.57, 4.83, 38.03], [-1.08, 2.69, 37.29], [0.6, 4.21, 36.62], [-1.57, 4.82, 35.75], [-1.08, 2.66, 34.96], [-1.57, 4.83, 33.52], [-1.08, 2.67, 32.69], [0.6, 4.2, 31.94], [-1.57, 4.81, 31.2], [-1.08, 2.64, 30.35], [-1.58, 4.82, 28.94], [-1.05, 2.64, 28.13], [0.6, 4.17, 27.29], [-1.58, 4.75, 26.66], [-1.15, 2.58, 25.85], [-4.24, 7.59, 38.03], [-3.74, 5.44, 37.29], [-2.06, 6.97, 36.62], [-4.24, 7.58, 35.75], [-3.75, 5.42, 34.96], [-4.24, 7.59, 33.52], [-3.75, 5.43, 32.69], [-2.07, 6.96, 31.94], [-4.24, 7.56, 31.2], [-3.75, 5.41, 30.35], [-4.22, 7.59, 28.92], [-3.73, 5.43, 28.14], [-2.09, 6.94, 27.15], [-4.27, 7.56, 26.6], [-3.8, 5.38, 25.84], [-6.91, 10.35, 38.03], [-6.41, 8.2, 37.29], [-4.73, 9.73, 36.62], [-6.91, 10.34, 35.75], [-6.41, 8.18, 34.96], [-6.91, 10.35, 33.52], [-6.41, 8.19, 32.69], [-4.73, 9.71, 31.94], [-6.91, 10.32, 31.2], [-6.4, 8.17, 30.35], [-6.9, 10.34, 28.94], [-6.41, 8.21, 28.11], [-4.74, 9.72, 27.22], [-6.91, 10.39, 26.58], [-6.41, 8.15, 25.8], [-9.58, 13.11, 38.03], [-9.08, 10.96, 37.29], [-7.4, 12.49, 36.62], [-9.57, 13.1, 35.75], [-9.08, 10.94, 34.96], [-9.58, 13.1, 33.52], [-9.08, 10.95, 32.69], [-7.4, 12.47, 31.94], [-9.58, 13.08, 31.2], [-9.08, 10.92, 30.34], [-9.61, 13.1, 28.94], [-9.09, 10.94, 28.09], [-7.38, 12.49, 27.43], [-9.57, 13.08, 26.63], [-9.03, 11.1, 25.8], [-0.39, 8.51, 38.03], [0.11, 6.36, 37.29], [-0.58, 0.53, 36.62], [-0.38, 8.5, 35.75], [0.11, 6.34, 34.96], [-0.39, 8.51, 33.52], [0.11, 6.35, 32.69], [-0.58, 0.52, 31.94], [-0.39, 8.48, 31.2], [0.1, 6.33, 30.34], [-0.4, 8.46, 28.92], [0.09, 6.31, 28.11], [-0.61, 0.5, 27.29], [-0.4, 8.44, 26.61], [0.09, 6.25, 25.74]], "largest_force_eV_per_A": 0.023}, "notes_on_the_results": {"warnings": ["The comparison with measurements had no search of the whole zone, and took every spin–orbit shift from r²SCAN, so it doesn't test how the edges of KBiS₂ are found here."]}, "run_times": ["structure search with the learned potential PET-MAD and D3 (192 atoms): 254 s on 16 vCPUs (AMD EPYC).", "r²SCAN+rVV10 potentials and edges of a bulk crystal in our DFT code (4 atoms): 5 s on 16 vCPUs (AMD EPYC).", "HSE06 band edges of a bulk crystal in our DFT code (4 atoms): 7 s on 16 vCPUs (AMD EPYC).", "r²SCAN+rVV10 relaxation of a slab in our DFT code, 3 runs (72 to 192 atoms): 42 to 347 s each on 16 vCPUs (AMD EPYC, Intel Xeon).", "r²SCAN+rVV10 single point of a slab in our DFT code (192 atoms): 421 s on 60 vCPUs (AMD EPYC).", "r²SCAN+rVV10 single point of a slab in our DFT code, 2 runs (72 to 120 atoms): 113 to 131 s each on 16 vCPUs (Intel Xeon).", "HSE06 band edges of KBiS₂, at listed points and over the zone, in our DFT code (4 atoms): 15 s on 16 vCPUs (AMD EPYC).", "HSE06 band edges of KBiS₂ over the zone, without and with spin–orbit coupling, each started from r²SCAN, in our DFT code (4 atoms): 42 s on 16 vCPUs (Intel Xeon)."]}